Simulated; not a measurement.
{"series": "Pairs of O on a site of N with a defect on a site of Si in β-Si3N4, at the charge -1", "what_changes": "the partner", "about": "These values are gathered from the members' own records, and the series may have further members that aren't given here. A pair of members is compared in the methods that have both. The methods disagree on it if two put it in opposite orders, each by more than any stated margin, and it's otherwise too close to tell if one is within that margin. Signs are counted likewise. A percentage is null where the mean size is within the margin. Agreement between methods doesn't show that they're right.", "quantities": [{"quantity": "the relaxation volume with the Fermi level tied to the valence band's edge, in Å³", "methods_and_checks": ["Plane-wave PAW DFT, from supercells' stresses, with each method on its own lattice. Against measurements, and as a share of their mean size, HSE06 missed the volumes of 12 dopants in Si, Ge, GaAs and diamond by 20% on average, the pressure shifts of 16 levels in Si, Ge, GaAs and InP by 19%, and the traceless dipoles of 6 defects in Si and diamond by 26%, with every clear sign right. Most of those levels' shifts are largely the band's own. No other host was checked, and so no oxide or nitride."], "members": [{"member": "C on a site of Si", "HSE06": -3.6, "DD-r²SCAN": -3.6, "r²SCAN": -3.3}, {"member": "Ge on a site of Si", "HSE06": 4.2, "DD-r²SCAN": 4.0, "r²SCAN": 4.2}, {"member": "Mg on a site of Si", "HSE06": 7.5, "DD-r²SCAN": 7.2, "r²SCAN": 7.5}], "agreement": {"margin": 0.7, "all methods": {"on_each_member's_sign": {"agree": 3, "disagree": 0}, "on_each_pair's_order": {"agree": 3, "disagree": 0}}, "DD-r²SCAN against HSE06": {"on_each_member's_sign": {"agree": 3, "disagree": 0}, "on_each_pair's_order": {"agree": 3, "disagree": 0}, "mean_difference": -0.167, "mean_absolute_difference_as_percent_of_the_mean_size": 3.3, "mean_absolute_difference_in_changes_between_members_as_percent_of_their_mean_size": 2.7}, "r²SCAN against HSE06": {"on_each_member's_sign": {"agree": 3, "disagree": 0}, "on_each_pair's_order": {"agree": 3, "disagree": 0}, "mean_difference": 0.1, "mean_absolute_difference_as_percent_of_the_mean_size": 2.0, "mean_absolute_difference_in_changes_between_members_as_percent_of_their_mean_size": 2.7}}}]}